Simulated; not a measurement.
{"series": "Pairs of Hf on a site of Al with a defect between the sites in α-Al2O3, at the charge +2", "what_changes": "the partner", "about": "These values are gathered from the members' own records, and the series may have further members that aren't given here. A pair of members is compared in the methods that have both. The methods disagree on it if two put it in opposite orders, each by more than any stated margin, and it's otherwise too close to tell if one is within that margin. Signs are counted likewise. A percentage is null where the mean size is within the margin. Agreement between methods doesn't show that they're right.", "quantities": [{"quantity": "the relaxation volume with the Fermi level tied to the conduction band's edge, in Å³", "methods_and_checks": ["Plane-wave PAW DFT, from supercells' stresses, with each method on its own lattice. Against measurements, and as a share of their mean size, HSE06 missed the volumes of 12 dopants in Si, Ge, GaAs and diamond by 20% on average, the pressure shifts of 16 levels in Si, Ge, GaAs and InP by 19%, and the traceless dipoles of 6 defects in Si and diamond by 26%, with every clear sign right. Most of those levels' shifts are largely the band's own. No other host was checked, and so no oxide or nitride."], "members": [{"member": "an interstitial H", "note": "In the search this pair lay above its separated parts at every Fermi level, so it isn't bound, and would last only while they can't move.", "HSE06": 33.0, "DD-r²SCAN": 32.2, "r²SCAN": 32.5}, {"member": "an interstitial O", "HSE06": 36.5, "DD-r²SCAN": 35.9, "r²SCAN": 35.9}], "agreement": {"margin": 0.7, "all methods": {"on_each_member's_sign": {"agree": 2, "disagree": 0}, "on_each_pair's_order": {"agree": 1, "disagree": 0}}, "DD-r²SCAN against HSE06": {"on_each_member's_sign": {"agree": 2, "disagree": 0}, "on_each_pair's_order": {"agree": 1, "disagree": 0}, "mean_difference": -0.7, "mean_absolute_difference_as_percent_of_the_mean_size": 2.0, "mean_absolute_difference_in_changes_between_members_as_percent_of_their_mean_size": 5.7}, "r²SCAN against HSE06": {"on_each_member's_sign": {"agree": 2, "disagree": 0}, "on_each_pair's_order": {"agree": 1, "disagree": 0}, "mean_difference": -0.55, "mean_absolute_difference_as_percent_of_the_mean_size": 1.6, "mean_absolute_difference_in_changes_between_members_as_percent_of_their_mean_size": 2.9}}}]}